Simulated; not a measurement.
{"series": "Local modes of N_O–H_i in quartz-type GeO₂, by charge", "what_changes": "the charge", "about": "These values are gathered from the members' own records, and the series may have further members that aren't given here. A pair of members is compared in the methods that have both. The methods disagree on it if two put it in opposite orders, each by more than any stated margin, and it's otherwise too close to tell if one is within that margin. Signs are counted likewise. A percentage is null where the mean size is within the margin. Agreement between methods doesn't show that they're right.", "quantities": [{"quantity": "the harmonic wavenumber of the highest local vibrational mode of the defect's light atoms and their neighbours, in cm⁻¹", "methods_and_checks": ["Plane-wave PAW DFT in VASP, by finite displacements, in cells of 64 to 224 sites. Each method relaxes the defect itself, on one fixed lattice. A mode counts as local only outside the host's phonon bands, so a defect with none may still vibrate faster than one whose mode lies in a gap between them. Another method's value is for the mode that is highest in r²SCAN, though it may not be that method's own highest. It's r²SCAN's value times their ratio, which may be from a smaller cell or fewer k-points. A small v is a vacancy. For modes of H, r²SCAN passed a check against 43 measured lines, mostly stretches, in Si, Ge, III–V and II–VI compounds and oxides. Taking the anharmonic fundamental where one is given, it was 3.3% off on average and 12% at worst, and its changes between defects in one host were 15% off, with the right sign in all 61 that were over 3%. Ten of those stretches have only a harmonic value, which was 5% too high on average. With the same anharmonic shifts, HSE06 was about 4% off (mostly too high), PBEsol 6% (mostly too low) and RPBE 3%."], "members": [{"member": "0", "note": "In r²SCAN it lies 247% above the host's phonon bands. The light atom with the largest share is H (94%), which is nearest to N at 1.02 Å.", "r²SCAN": 3417.0, "HSE06": 3481.0, "PBEsol": 3270.0, "RPBE": 3353.0}, {"member": "+1", "note": "In r²SCAN it lies 230% above the host's phonon bands. The light atom with the largest share is H (93%), which is nearest to N at 1.04 Å.", "r²SCAN": 3250.0, "HSE06": 3285.0, "PBEsol": 3065.0, "RPBE": 3228.0}], "agreement": {"margin": 10.0, "all methods": {"on_each_member's_sign": {"agree": 2, "disagree": 0}, "on_each_pair's_order": {"agree": 1, "disagree": 0}}, "HSE06 against r²SCAN": {"on_each_member's_sign": {"agree": 2, "disagree": 0}, "on_each_pair's_order": {"agree": 1, "disagree": 0}, "mean_difference": 49.5, "mean_absolute_difference_as_percent_of_the_mean_size": 1.5, "mean_absolute_difference_in_changes_between_members_as_percent_of_their_mean_size": 17.4}, "PBEsol against r²SCAN": {"on_each_member's_sign": {"agree": 2, "disagree": 0}, "on_each_pair's_order": {"agree": 1, "disagree": 0}, "mean_difference": -166.0, "mean_absolute_difference_as_percent_of_the_mean_size": 5.0, "mean_absolute_difference_in_changes_between_members_as_percent_of_their_mean_size": 22.8}, "RPBE against r²SCAN": {"on_each_member's_sign": {"agree": 2, "disagree": 0}, "on_each_pair's_order": {"agree": 1, "disagree": 0}, "mean_difference": -43.0, "mean_absolute_difference_as_percent_of_the_mean_size": 1.3, "mean_absolute_difference_in_changes_between_members_as_percent_of_their_mean_size": 25.1}}}]}